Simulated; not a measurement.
{"series": "incorporation of an adatom, as the dopant changes (crystal: Si; face: (001)-2×1; cover: none; top layers: with its top layer of Sb)", "what_changes": "the dopant", "about": "These values are gathered from the members' own records, and the series may have further members that aren't given here. A pair of members is compared in the methods that have both. The methods disagree on it if two put it in opposite orders, each by more than any stated margin, and it's otherwise too close to tell if one is within that margin. Signs are counted likewise. A percentage is null where the mean size is within the margin. Agreement between methods doesn't show that they're right.", "quantities": [{"quantity": "the incorporation energy, in eV", "methods_and_checks": ["Plane-wave PAW DFT on slabs in VASP 6.6.1, with no zero-point terms. A learned potential proposed the structures, r²SCAN+rVV10 converged them, and any other method is a single point on those. This sort of energy hasn't been checked against measurements. These checks, and any counts of repeated searches, are from calculations in our DFT code, another code. On our DFT code's structures for 81 cases, VASP's barriers and energies differed from that code's by a mean 0.016 eV in r²SCAN+rVV10 (1.4% of their mean size), by 0.009 eV or less in HSE06-D3(BJ) and RPBE (under 1%), and by 0.031 eV in rev-vdW-DF2 (3%). In the 38 quickest of 64 cases that were repeated whole, r²SCAN+rVV10's values differed by a median 0.013 eV (1%). But three of those searches ended with another path or site, and had values up to fourfold, or 1.5 eV, apart. RPBE has no dispersion term, so can put a state that dispersion binds, as it does a large adsorbed molecule, far too high. The methods' agreement is therefore also counted without it."], "members": [{"member": "Al", "r²SCAN+rVV10": 0.03, "HSE06-D3(BJ)": 0.13, "rev-vdW-DF2": 0.15, "RPBE": -0.03}, {"member": "Ga", "r²SCAN+rVV10": 0.02, "HSE06-D3(BJ)": 0.16, "rev-vdW-DF2": 0.24, "RPBE": 0.08}, {"member": "In", "note": "Its own record lists a doubt.", "r²SCAN+rVV10": 0.59, "HSE06-D3(BJ)": 0.72, "rev-vdW-DF2": 0.88, "RPBE": 0.76}, {"member": "Sn", "note": "Its own record lists a doubt.", "r²SCAN+rVV10": 0.63, "HSE06-D3(BJ)": 0.77, "rev-vdW-DF2": 0.65, "RPBE": 0.62}], "agreement": {"margin": 0.03, "all methods but RPBE": {"on_each_member's_sign": {"agree": 2, "disagree": 0, "too_close_to_tell": 2}, "on_each_pair's_order": {"agree": 4, "disagree": 1, "too_close_to_tell": 1}}, "all methods": {"on_each_member's_sign": {"agree": 2, "disagree": 0, "too_close_to_tell": 2}, "on_each_pair's_order": {"agree": 4, "disagree": 1, "too_close_to_tell": 1}}, "HSE06-D3(BJ) against r²SCAN+rVV10": {"on_each_member's_sign": {"agree": 2, "disagree": 0, "too_close_to_tell": 2}, "on_each_pair's_order": {"agree": 5, "disagree": 0, "too_close_to_tell": 1}, "mean_difference": 0.128, "mean_absolute_difference_as_percent_of_the_mean_size": 40.2, "mean_absolute_difference_in_changes_between_members_as_percent_of_their_mean_size": 5.4}, "rev-vdW-DF2 against r²SCAN+rVV10": {"on_each_member's_sign": {"agree": 2, "disagree": 0, "too_close_to_tell": 2}, "on_each_pair's_order": {"agree": 4, "disagree": 1, "too_close_to_tell": 1}, "mean_difference": 0.163, "mean_absolute_difference_as_percent_of_the_mean_size": 51.2, "mean_absolute_difference_in_changes_between_members_as_percent_of_their_mean_size": 38.1}, "RPBE against r²SCAN+rVV10": {"on_each_member's_sign": {"agree": 2, "disagree": 0, "too_close_to_tell": 2}, "on_each_pair's_order": {"agree": 4, "disagree": 1, "too_close_to_tell": 1}, "mean_difference": 0.04, "mean_absolute_difference_as_percent_of_the_mean_size": 23.6, "mean_absolute_difference_in_changes_between_members_as_percent_of_their_mean_size": 31.8}}}]}